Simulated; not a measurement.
{"material": "F-43m CdSe(100) on Pbcn Rh₂S₃(100)", "family": "junctions of semiconductors and insulators", "design": {"substrate": "Rh2S3", "film": "CdSe F-43m", "fit": 1}, "method": "One abrupt interface between two stoichiometric slabs in vacuum, at 0 K, with the film strained to the substrate. Indices are on the axes of each space group's standard setting. Each crystal was relaxed beforehand in r²SCAN+rVV10 in VASP. The learned potential PET-MAD ranked its faces and endings, and with D3 chose the arrangement, and but for magnetic metals and some other magnets set the film's thinning and inner displacements and each slab's far face, which DFT holds as they are. r²SCAN+rVV10 in our DFT code (PAW, 480 eV, dipole correction) relaxed up to 6 Å on each side of the interface, and the same atoms of each slab alone, for up to three pairs of endings. The values are those of the pair with the highest work of separation less the cost of its two cuts, which is the potential's less what the bare slabs gain in DFT. Band edges are those of the unstrained bulk crystals in HSE06, plus any spin–orbit shift from r²SCAN in VASP, lined up by the atoms' potentials in each slab's middle, and followed to the interface along any field there.", "check_against_measurements": {"summary": "The valence offsets were compared with published measurements on 103 pairs, whatever face was measured, and the conduction offsets on 40, many of them derived from measured gaps. They were 0.91 and 0.93 eV off (root mean square). Half of the valence offsets were within 0.38 eV, but 19 missed by over 1 eV, and the worst by 3.9 eV. Sorted afterwards, those with a face that is said to be made neutral by a partly filled plane, or with a warning of a field, did no better than predicting no change, and those with a gap of over 6 eV were about 1.2 eV off. The work and the dipole are unchecked. About a fifth of the library was added after this comparison: most of its magnets, ordered alloys and semimetals, every crystal of over 24 atoms, and those with Pr, Nd or a noble gas.", "properties": {"valence offset": {"bar": "missed, with a mean error in a change of 0.92 eV, against a bar of 0.35 and 1.76 for predicting no change", "least_change_taken_as_resolved": "0.95 eV"}, "conduction offset": {"bar": "missed, with a mean error in a change of 0.70 eV, against a bar of 0.35 and 1.42 for predicting no change", "least_change_taken_as_resolved": "0.95 eV"}}}, "known_limit": "Our DFT code often warns that a k-mesh, which is shifted off Γ, lacks the crystal's symmetry. For 107 bulk crystals with that warning, the HSE06 gaps were within 0.1 eV of VASP's. Its effect on the slabs is untested.", "warnings": ["Nothing tests how far the two crystals would react in time, or whether this interface could be grown. Other faces, endings or oxygen contents can give very different values."], "caution": "Some of these results are doubtful; see the notes after them.", "substrate": {"formula": "Rh2S3", "space_group": "Pbcn", "lattice_lengths_A": [8.486, 5.989, 6.145], "face": "(100)", "cells_in_the_ending": 1, "outer_planes_before_relaxing": "S₂, Rh₂ at 0.4 Å, S₂ at 1.3 Å, Rh₂ at 2.2 Å", "on_the_relaxed_bare_face": "each element's outermost atom lies at a depth of 0.0 Å for S and 0.5 Å for Rh", "hse06_gap_eV": 1.14, "r2scan_rvv10_gap_without_spin_orbit_coupling_eV": 0.46, "spin_orbit_coupling_included": true, "bare_ionisation_energy_eV": 5.7, "bare_electron_affinity_eV": 4.55}, "film": {"formula": "CdSe", "space_group": "F-43m", "lattice_lengths_A": [6.111, 6.111, 6.111], "face": "(100)", "cells_in_the_ending": 2, "outer_planes_before_relaxing": "Cd, Se₂ at 1.5 Å", "on_the_relaxed_bare_face": "each element's outermost atom lies at a depth of 0.0 Å for Cd and 0.1 Å for Se", "note": "The lattice lengths are the unstrained crystal's, and the bare levels the strained film's.", "hse06_gap_eV": 1.39, "r2scan_rvv10_gap_without_spin_orbit_coupling_eV": 1.01, "spin_orbit_coupling_included": true, "bare_ionisation_energy_eV": 5.81, "bare_electron_affinity_eV": 4.42}, "fit": "2 cells of CdSe(100) on 1 of Rh₂S₃(100), with [001] along [010], in 36.8 Å² and 92 atoms; the film is strained by +0.5% and −2.0% in the plane and +1.1% along its normal", "values": {"valence_offset_eV": -0.67, "conduction_offset_eV": -0.42, "work_of_separation_J_per_m2": 1.06, "shortest_distance_across_A": 2.59, "interface_dipole_eV": -0.56, "alignment": "staggered (type II), with the lower conduction edge in CdSe and the higher valence edge in Rh₂S₃"}, "standard_errors": {}, "definitions": {"valence_offset_eV": "The film's valence edge less the substrate's.", "conduction_offset_eV": "The film's conduction edge less the substrate's.", "work_of_separation_J_per_m2": "The energy to part the interface into two relaxed slabs, with the film still strained.", "shortest_distance_across_A": "The shortest distance between an atom of the substrate and one of the film.", "interface_dipole_eV": "How far joining raises the film's levels against the substrate's, from where a common vacuum level puts them."}, "search": ["the learned potential PET-MAD, with D3's dispersion, relaxed 32 placings of 2 pairs of endings, and has a work of separation of 0.96 J/m² for this one", "Rh₂S₃ ends, before relaxing and in one cell of its face, in S₂, Rh₂ at 0.4 Å, S₂ at 1.3 Å, Rh₂ at 2.2 Å", "CdSe(100) is made neutral by a partly filled outer plane, and ends, before relaxing and in 2 cells of its face, in Cd, Se₂ at 1.5 Å"], "other_endings": ["in the same DFT with CdSe ending in Se, Cd₂ at 1.5 Å, which ranks 0.51 J/m² behind: valence offset −0.04 eV, conduction offset +0.20 eV, dipole +1.38 eV and work of separation 0.84 J/m², with a bare ionisation energy of 7.12 eV for CdSe and Cd–S nearest across (its joined cell's furthest atom, of S, moved 0.82 Å; less sure, for a field in a slab)"], "bonding": "shortest distance across 2.59 Å (Cd–S, the film's atom first); contacts within 1.17 times their covalent radii and 0.7 Å of both atoms' shortest: Cd–S 5.4 per nm² at 2.59–2.84 Å, Se–Rh 5.4 per nm² at 2.61–2.69 Å, Cd–Rh 2.7 per nm² at 2.93 Å", "structure": {"cell_A": [[5.989, 0.0, 0.0], [0.0, 6.145, 0.0], [0.0, 0.0, 61.44]], "symbols": "S S Rh Rh S S Rh Rh S S S S Rh Rh S S Rh Rh S S S S Rh Rh S S Rh Rh S S S S Rh Rh S S Rh Rh S S S S Rh Rh S S Rh Rh S S S S Rh Rh S S Rh Rh S S Cd Se Se Cd Cd Se Se Cd Cd Se Se Cd Cd Se Se Cd Cd Se Se Cd Cd Se Se Cd Cd Se Se Cd Cd Se Se Cd", "substrate_atoms": 60, "positions_from_the_learned_potential_A": [[3.63, 0.63, 6.85], [2.35, 3.71, 6.85], [4.38, 2.78, 7.37], [1.6, 5.85, 7.37], [0.33, 1.49, 8.09], [5.65, 4.56, 8.09], [1.5, 3.26, 9.06], [4.49, 0.19, 9.05], [2.37, 5.47, 9.48], [3.62, 2.39, 9.48], [0.65, 2.42, 11.08], [5.33, 5.49, 11.08], [1.48, 0.2, 11.46], [4.51, 3.27, 11.46], [2.71, 4.61, 12.37], [3.28, 1.54, 12.37], [4.5, 5.94, 13.28], [1.49, 2.87, 13.28], [5.34, 3.73, 13.66], [0.65, 0.65, 13.66], [3.65, 0.65, 15.33], [2.34, 3.73, 15.33], [4.48, 2.87, 15.71], [1.51, 5.94, 15.71], [0.29, 1.54, 16.62], [5.7, 4.61, 16.62], [1.51, 3.27, 17.52], [4.48, 0.2, 17.52], [2.34, 5.49, 17.9], [3.65, 2.42, 17.9], [0.65, 2.42, 19.57], [5.34, 5.49, 19.57], [1.49, 0.2, 19.95], [4.5, 3.27, 19.95], [2.71, 4.61, 20.86], [3.28, 1.54, 20.86], [4.5, 5.94, 21.76], [1.49, 2.87, 21.76], [5.34, 3.73, 22.15], [0.65, 0.65, 22.15], [3.65, 0.65, 23.81], [2.34, 3.73, 23.81], [4.48, 2.87, 24.2], [1.51, 5.94, 24.2], [0.29, 1.54, 25.1], [5.7, 4.61, 25.1], [1.51, 3.26, 26.01], [4.48, 0.19, 26.01], [2.34, 5.48, 26.38], [3.65, 2.42, 26.38], [0.67, 2.41, 28.04], [5.33, 5.49, 28.05], [1.5, 0.18, 28.42], [4.5, 3.26, 28.41], [2.69, 4.58, 29.4], [3.32, 1.5, 29.36], [4.59, 5.88, 30.25], [1.43, 2.81, 30.22], [5.32, 3.69, 30.57], [0.72, 0.6, 30.6], [0.14, 4.65, 54.59], [1.85, 0.25, 54.46], [4.41, 2.91, 54.47], [0.13, 1.58, 52.91], [3.13, 4.65, 52.88], [1.62, 3.11, 51.33], [4.64, 0.04, 51.33], [0.14, 4.65, 49.79], [3.13, 1.58, 49.79], [1.64, 0.04, 48.25], [4.63, 3.12, 48.25], [0.14, 1.58, 46.7], [3.13, 4.65, 46.7], [1.64, 3.12, 45.16], [4.63, 0.04, 45.16], [0.14, 4.65, 43.61], [3.13, 1.58, 43.61], [1.64, 0.04, 42.07], [4.63, 3.12, 42.07], [0.14, 1.58, 40.52], [3.13, 4.65, 40.52], [1.64, 3.12, 38.98], [4.63, 0.04, 38.98], [0.14, 4.65, 37.44], [3.13, 1.58, 37.44], [1.6, 0.08, 35.93], [4.72, 3.03, 35.86], [0.3, 1.52, 34.17], [3.14, 4.66, 34.54], [1.53, 3.4, 32.83], [4.54, 0.0, 32.88], [3.72, 2.28, 32.06]], "relaxed_positions_A": [[3.63, 0.63, 6.85], [2.35, 3.71, 6.85], [4.38, 2.78, 7.37], [1.6, 5.85, 7.37], [0.33, 1.49, 8.09], [5.65, 4.56, 8.09], [1.5, 3.26, 9.06], [4.49, 0.19, 9.05], [2.37, 5.47, 9.48], [3.62, 2.39, 9.48], [0.65, 2.42, 11.08], [5.33, 5.49, 11.08], [1.48, 0.2, 11.46], [4.51, 3.27, 11.46], [2.71, 4.61, 12.37], [3.28, 1.54, 12.37], [4.5, 5.94, 13.28], [1.49, 2.87, 13.28], [5.34, 3.73, 13.66], [0.65, 0.65, 13.66], [3.65, 0.65, 15.33], [2.34, 3.73, 15.33], [4.48, 2.87, 15.71], [1.51, 5.94, 15.71], [0.29, 1.54, 16.62], [5.7, 4.61, 16.62], [1.51, 3.27, 17.52], [4.48, 0.2, 17.52], [2.34, 5.49, 17.9], [3.65, 2.42, 17.9], [0.65, 2.42, 19.57], [5.34, 5.49, 19.57], [1.49, 0.2, 19.95], [4.5, 3.27, 19.95], [2.71, 4.61, 20.86], [3.28, 1.54, 20.86], [4.5, 5.94, 21.76], [1.49, 2.87, 21.76], [5.34, 3.73, 22.15], [0.65, 0.65, 22.15], [3.65, 0.65, 23.81], [2.34, 3.73, 23.81], [4.48, 2.87, 24.2], [1.51, 5.94, 24.2], [0.29, 1.54, 25.1], [5.7, 4.61, 25.1], [1.51, 3.28, 26.01], [4.48, 0.2, 26.01], [2.34, 5.48, 26.39], [3.65, 2.42, 26.39], [0.67, 2.41, 28.04], [5.33, 5.5, 28.05], [1.5, 0.19, 28.44], [4.5, 3.28, 28.42], [2.69, 4.59, 29.42], [3.32, 1.5, 29.37], [4.6, 5.89, 30.24], [1.41, 2.81, 30.23], [5.32, 3.71, 30.58], [0.71, 0.62, 30.64], [0.12, 4.61, 54.57], [1.84, 0.21, 54.44], [4.4, 2.87, 54.45], [0.12, 1.54, 52.88], [3.12, 4.61, 52.85], [1.61, 3.07, 51.31], [4.63, -0.0, 51.31], [0.13, 4.61, 49.77], [3.12, 1.54, 49.77], [1.62, 0.0, 48.22], [4.62, 3.07, 48.22], [0.13, 1.54, 46.68], [3.12, 4.61, 46.68], [1.62, 3.07, 45.14], [4.62, 0.0, 45.14], [0.13, 4.61, 43.59], [3.12, 1.54, 43.59], [1.62, 0.0, 42.05], [4.62, 3.07, 42.05], [0.13, 1.54, 40.5], [3.12, 4.61, 40.5], [1.62, 3.07, 38.96], [4.62, 0.0, 38.96], [0.13, 4.61, 37.41], [3.12, 1.54, 37.41], [1.59, 0.03, 35.91], [4.73, 2.96, 35.84], [0.3, 1.42, 34.09], [3.15, 4.59, 34.55], [1.44, 3.42, 32.85], [4.4, 0.03, 32.83], [3.67, 2.36, 32.05]], "largest_force_eV_per_A": 0.026}, "notes_on_the_results": {"warnings": ["CdSe's bare levels, and so the dipole, are those of its partly filled plane, and may be far from a real surface's. So may the line-up, where the crystals hardly bond.", "The joined cell has rearranged, moving an atom of Cd in CdSe by 1.3 Å, and another search could end elsewhere.", "Alone, the slab of CdSe has rearranged, moving an atom of Cd by 1.4 Å. Its bare levels are that slab's, and the work is measured against it."]}, "run_times": ["structure search with the learned potential PET-MAD and D3 (92 atoms): 195 s on 16 vCPUs (AMD EPYC).", "r²SCAN+rVV10 potentials and edges of a bulk crystal in our DFT code, 2 runs (2 to 20 atoms): 6 to 7 s each on 16 vCPUs (AMD EPYC, Intel Xeon).", "HSE06 band edges of a bulk crystal in our DFT code (20 atoms): 10 s on 60 vCPUs (AMD EPYC).", "HSE06 band edges of a bulk crystal in our DFT code (2 atoms): 11 s on 16 vCPUs (Intel Xeon).", "r²SCAN+rVV10 relaxation of a slab in our DFT code, 5 runs (32 to 92 atoms): 52 to 632 s each on 16 vCPUs (Intel Xeon).", "r²SCAN+rVV10 single point of a slab in our DFT code, 5 runs (32 to 92 atoms): 41 to 222 s each on 16 vCPUs (Intel Xeon)."]}